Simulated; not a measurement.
{"material": "amorphous Si₅₁Y₄₂Sc₇ oxynitride with 27% N", "family": "silicate, aluminate and oxynitride glasses", "design": {"Al": 0, "Mg": 0, "Sr": 0, "La": 0, "Y": 42, "Sc": 7, "Ta": 0, "Ti": 0, "nitrogen": 27}, "nominal_atomic_percent": {"Si": 20.03, "Y": 16.5, "Sc": 2.75, "O": 44.33, "N": 16.4}, "method": "One small cell of this glass, which a learned potential quenched from the melt. r²SCAN in the DFT code relaxed the atoms without spin, in a cell whose volume the potential had set, and HSE06 was run on the result. A gap lies between a cell's highest filled and lowest empty levels at Γ, so tail and defect states count. The formation energy is from the elements' crystals and O₂ and N₂ molecules, with no correction. The quench is many orders of magnitude faster than any real melt's, and the glass has no hydrogen or pores, so a deposited film may be denser or lighter. This composition may crystallise, unmix or lose nitrogen when it is really melted.", "check_against_measurements": "None of these values has been checked against measurements.", "atoms_in_the_cell": {"N": 13, "O": 35, "Sc": 2, "Si": 16, "Y": 13}, "shows_crystalline_order": false, "formation_energy_ev_per_atom": -2.817, "r2scan_gap_ev": 3.474, "hse06_gap_ev": 4.569, "relaxation": {"converged": true, "steps": 7, "energy_change_ev": -0.14, "largest_force_left_ev_per_angstrom": 0.031}, "structure_from_the_learned_potential": {"cubic_cell_side_angstrom": 10.109, "positions_angstrom": {"N": [[1.851, 1.011, 4.842], [3.9, 3.111, 4.782], [3.998, 4.722, 1.098], [0.646, 7.013, 8.644], [9.48, 0.796, 6.177], [9.125, 4.933, 9.351], [4.559, 5.318, 8.438], [2.704, 8.698, 7.638], [9.576, 6.022, 4.939], [4.262, 0.511, 3.626], [0.251, 8.726, 4.602], [1.925, 4.437, 9.181], [5.192, 7.683, 5.728]], "O": [[6.565, 2.05, 4.728], [9.347, 0.097, 8.988], [6.352, 9.36, 2.563], [0.27, 3.295, 5.143], [5.341, 2.029, 9.071], [4.216, 10.05, 0.999], [8.214, 4.391, 6.488], [5.06, 0.61, 6.938], [3.11, 7.027, 9.823], [7.713, 8.881, 5.03], [6.443, 9.443, 8.667], [6.993, 4.307, 0.63], [2.627, 2.321, 7.621], [0.695, 4.957, 7.03], [2.821, 8.444, 4.516], [9.252, 8.309, 6.928], [6.117, 7.326, 0.761], [9.058, 4.73, 2.137], [6.2, 4.315, 3.58], [9.495, 1.445, 3.486], [1.566, 9.708, 2.507], [0.055, 2.463, 8.188], [4.296, 6.669, 3.206], [7.263, 6.906, 3.02], [7.04, 6.676, 7.795], [2.932, 5.989, 5.327], [1.56, 9.008, 0.12], [2.635, 2.557, 2.567], [5.671, 4.308, 6.185], [8.572, 8.39, 1.259], [5.898, 1.788, 1.841], [8.945, 2.522, 0.852], [1.628, 6.521, 2.393], [1.837, 1.823, 10.077], [7.533, 1.68, 7.871]], "Sc": [[5.842, 5.522, 1.877], [3.008, 0.444, 6.883]], "Si": [[1.552, 2.752, 8.794], [3.204, 1.811, 3.91], [5.184, 0.375, 2.217], [8.676, 4.153, 0.648], [9.149, 9.278, 5.632], [3.942, 7.202, 4.747], [5.606, 3.379, 4.829], [3.451, 5.324, 9.711], [9.133, 1.225, 7.836], [1.925, 8.038, 9.007], [7.079, 8.053, 1.859], [0.489, 5.348, 8.692], [6.1, 0.878, 8.24], [1.611, 9.526, 4.096], [0.16, 1.682, 4.894], [9.655, 4.615, 5.837]], "Y": [[3.466, 4.296, 6.767], [6.828, 4.443, 8.265], [7.246, 6.479, 5.509], [1.042, 7.215, 6.213], [7.731, 2.67, 2.808], [8.484, 8.007, 8.952], [2.801, 4.821, 3.041], [5.039, 7.622, 8.078], [3.989, 2.373, 0.63], [9.663, 6.783, 2.895], [0.248, 0.591, 0.936], [2.987, 8.211, 1.715], [5.872, 9.918, 5.042]]}}, "structure_relaxed_by_dft": {"cubic_cell_side_angstrom": 10.109, "positions_angstrom": {"N": [[1.864, 0.993, 4.842], [3.907, 3.115, 4.769], [3.977, 4.718, 1.095], [0.658, 7.025, 8.62], [9.484, 0.781, 6.192], [9.101, 4.959, 9.343], [4.554, 5.326, 8.441], [2.675, 8.748, 7.644], [9.607, 5.979, 4.888], [4.286, 0.503, 3.688], [0.261, 8.74, 4.612], [1.918, 4.447, 9.157], [5.2, 7.707, 5.708]], "O": [[6.581, 2.083, 4.734], [9.366, 0.1, 8.995], [6.383, 9.393, 2.607], [0.268, 3.262, 5.184], [5.338, 2.002, 9.08], [4.229, 10.049, 1.044], [8.199, 4.402, 6.457], [5.068, 0.583, 6.957], [3.098, 7.03, 9.794], [7.743, 8.856, 5.019], [6.482, 9.439, 8.684], [6.995, 4.309, 0.639], [2.581, 2.303, 7.594], [0.664, 4.983, 7.022], [2.807, 8.411, 4.466], [9.236, 8.276, 6.924], [6.018, 7.347, 0.84], [9.071, 4.709, 2.12], [6.22, 4.328, 3.588], [9.51, 1.451, 3.491], [1.587, 9.704, 2.5], [0.038, 2.477, 8.209], [4.275, 6.633, 3.221], [7.262, 6.901, 3.028], [7.033, 6.693, 7.792], [2.934, 6.003, 5.357], [1.55, 9.003, 0.138], [2.641, 2.528, 2.565], [5.666, 4.321, 6.186], [8.516, 8.359, 1.231], [5.874, 1.796, 1.882], [8.958, 2.516, 0.838], [1.611, 6.496, 2.315], [1.857, 1.84, 10.064], [7.535, 1.657, 7.857]], "Sc": [[5.832, 5.52, 1.883], [3.026, 0.453, 6.852]], "Si": [[1.544, 2.761, 8.783], [3.214, 1.803, 3.915], [5.186, 0.371, 2.26], [8.676, 4.146, 0.633], [9.165, 9.263, 5.648], [3.943, 7.196, 4.747], [5.607, 3.398, 4.83], [3.443, 5.33, 9.71], [9.138, 1.225, 7.845], [1.921, 8.055, 9.004], [7.045, 8.057, 1.886], [0.479, 5.362, 8.683], [6.114, 0.863, 8.258], [1.621, 9.516, 4.09], [0.171, 1.658, 4.907], [9.655, 4.603, 5.829]], "Y": [[3.462, 4.288, 6.756], [6.829, 4.482, 8.256], [7.266, 6.498, 5.492], [1.036, 7.208, 6.2], [7.736, 2.701, 2.816], [8.494, 8.023, 8.947], [2.745, 4.816, 3.024], [5.032, 7.633, 8.05], [4.019, 2.36, 0.647], [9.648, 6.758, 2.84], [0.282, 0.636, 0.945], [2.986, 8.176, 1.712], [5.953, 9.964, 5.069]]}}, "run_times": ["a learned potential's quench at 7 K/ps in LAMMPS, 4 melts to a run, 4 runs (400 to 402 atoms): 4,094 to 4,997 s each on 4 vCPUs (AMD EPYC).", "a learned potential's quench of 6 small cells in LAMMPS (79 atoms): 259 s on 4 vCPUs (AMD EPYC).", "r²SCAN relaxation, 6 runs (79 atoms): 24 to 37 s each on 16 vCPUs (AMD EPYC, Intel Xeon).", "r²SCAN single point, 6 runs (79 atoms): 6 to 15 s each on 16 vCPUs (AMD EPYC, Intel Xeon).", "HSE06 single point, 6 runs (79 atoms): 13 to 27 s each on 16 vCPUs (AMD EPYC, Intel Xeon)."]}